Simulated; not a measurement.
{"film": "amorphous Ga–Zn oxide (Ga:Zn = 5:1)", "defect": "an added O₂ molecule", "series": "O₂ molecules in amorphous Ga–Zn oxide (Ga:Zn = 5:1), from site to site", "method": "Plane-wave PAW DFT in our DFT code, at the one k-point (¼, ¼, ¼) and at the film's own fixed lattice. r²SCAN found the structures, with the middle of a smooth cutoff at 330 eV in the searches and then at 540 eV. HSE06, DD-PBE0 and HISS are single points at those structures, at 510 eV. DD-PBE0 has 1/ε∞ = 0.309 of exact exchange, by the film's calculated ε∞, and HISS is a double range-separated hybrid. An even number of electrons was relaxed without spin, and then tested for a lower magnetic state in r²SCAN, but not in the hybrids. \"HSE06, relaxed\" is no single point, but has each structure converged again in HSE06. At each charge DFT relaxed starting structures about the site. Where a first round of those gave a form of the wanted sort, with an even number of electrons, a learned potential proposed more. The lowest form of that sort was taken, which needn't be the lowest in the cell. Where hops were searched, it then settled, step by step, into any lower minimum that it reaches with its charge kept, either over less than 0.2 eV or, if that minimum is no hop away, by a way no higher than its lowest hop. The film wasn't annealed about it. The two added O stay bonded: as a molecule at 0, a superoxide at −1 and a peroxide at −2. Unlike other even forms, the molecule was relaxed with spin, as a triplet, and has to keep at least 1.4 of its spin of 2 on its own atoms. Two separate added O may lie lower, and so may the charge −4, as two oxide ions. The first starts lay within about 3.5 Å of the chosen O, and were followed wherever they relaxed to. No dispersion correction was added, which would lower a molecule's energy in the film. Its turning and rattling are treated as harmonic vibrations, which is crude in a wide void. A hop moves the defect by over 1.5 Å, or changes which anions are bonded to each other. It keeps its charge all the way, and in r²SCAN has a barrier back of at least 0.15 eV. Ways on which the charge leaves for a band weren't aimed at, and don't count. A hop may only cross the void that it's in, and leaving that can take several times as much, so the lowest doesn't show how mobile it is. It starts beside its cell's widest void, so the barriers to leaving that are probably higher than those between narrower places. Only the triplet's moves to other voids were aimed at, and at most sites only to those in which the molecule has at least 1.6 of its spin. That shuts out narrow voids, and any where it shares its spin with the film's O. A way counts if it keeps 1.4 at every minimum, though it may have less at a saddle. Splitting, or bonding to the film's O as a singlet, may be easier. A hop's barrier is r²SCAN's highest saddle over the start, with no zero-point energy or correction for images. Where it has several, those within 0.1 eV of that one were tested too, and some lower ones, as where its prefactor is large. Its rate adds the waiting time over any of them that lengthens the wait by a quarter or more in some method. An untested one may still be the slowest. A rate is along that one way, and counts no time in any minimum but the start. A hop's end may fall further. A single hop may be undone, so these aren't the activation energies of diffusion. Climbing-image nudged elastic bands (NEBs) ran towards the likeliest neighbouring minima. A saddle was sought at each hump, and any that converged was relaxed down both sides, until saddles, or NEBs with no hump, joined the two ends, or a few rounds had run. The lowest hops found are given, with each sort of end in turn. Rates are from harmonic transition-state theory with quantum modes and no thermal expansion, times Skodje and Truhlar's tunnelling factor for a parabolic barrier. A prefactor is one saddle's rate divided by exp(−barrier/kT), so it includes the zero-point energy, which the barrier leaves out. Every method's rate has r²SCAN's prefactor, in which any other mode within 15 cm⁻¹ of zero counts as 15. The modes are the whole cell's, at the lower cutoff. Structures and charges are r²SCAN's. A way that was still unjoined after a few rounds of NEBs was dropped, unless those put it under every joined hop, in which case more were run. In, Ga and Zn count as bonded to O, F or N within 2.65, 2.35 and 2.5 Å, and to Cl within 0.35 more. Two anions are bonded within 2.1 Å, or 2.3 with Cl. A metal's count of O leaves out an added O₂. Its bond to O is broken or made if it passes that length by 0.15 Å on both sides.", "film's_making": "The film is modelled by 8 cubic, periodic and stoichiometric cells of 174 atoms, with no surface and no hydrogen of their own. A learned potential cooled each from a melt, at 10 K/ps from 1,900 to 700 K, at no pressure. r²SCAN relaxed the cells to zero pressure, though a cube keeps a shear stress of about 1 GPa, and aged them: it put a vacancy (neutral, and +2) or a proton at each O, or a hydride beside each metal atom, relaxed, undid that and relaxed again, and kept any form that was over 0.04 eV lower with no O–O or metal–metal bond. A wider search can still find lower ones. A sputtered or ALD film isn't made so, and its structure may differ.", "known_errors": "At 14 sites of seven such defects in two compositions, r²SCAN's search was repeated with about twice the starts and paths. Two, of F and Cl in an O's place, found lower starts and hadn't ended. Of the others' 14 lowest barriers, eight stayed within 0.05 eV, and six fell, by 3 to 23%, so a lower hop is often missed. Converged again in cells four times as large, in r²SCAN at the lower cutoff, 13 barriers moved by 0.06 eV (root mean square; 4% of their mean), and one of them by about 20%. Another, which moves 26 atoms, didn't converge there. At the same structures, 94 r²SCAN barriers, none of them O₂'s, differed in VASP by 0.05 eV (root mean square; 4% of their mean), and the oxide ion's by 9%. Against the RPA at the same structures, 131 barriers of F, Cl, N₂ and the oxide ion differed by 8% in r²SCAN, 4% in HSE06, 5% in DD-PBE0 and 14% in HISS (root mean squares, over their mean of 1.3 eV). These defects' prefactors weren't tested, and nor was the harmonic approximation.", "lab_check": "We know of no measured barrier or rate that is surely this defect's, so these values are unchecked.", "cell": {"atoms": "Ga60 Zn12 O102", "side_Å": 12.89, "film's_density_g/cm³": 5.2}, "site": "cell 2, site 107, an O that was chosen beside its cell's widest void", "charges": [{"charge": "0", "start": {"it_is": "a triplet O₂ molecule", "bonds": ["O–O at 1.208 Å"], "its_anions": [{"atom": "O", "its_metals_(and_how_many_O_each_has)": "none", "Bader_charge_e": -0.03, "spin": 0.93}, {"atom": "O", "its_metals_(and_how_many_O_each_has)": "none", "Bader_charge_e": -0.07, "spin": 0.86}]}, "other_charges'_lowest_forms,_with_electrons_at_the_conduction_edge": {"−1": {"away_Å": 2.0, "over_this_start,_with_that_move_but_no_barrier_eV": {"r²SCAN": -1.21, "HSE06": -1.53, "DD-PBE0": -2.06, "HISS": -1.95, "HSE06, relaxed": -1.54}}, "−2": {"away_Å": 2.1, "over_this_start,_with_that_move_but_no_barrier_eV": {"r²SCAN": -1.8, "HSE06": -2.38, "DD-PBE0": -3.46, "HISS": -3.24, "HSE06, relaxed": -2.41}}}, "search": "12 relaxations at neighbouring places, 15 NEBs and 9 saddles, some of which may be the same", "hops": [{"hop": "O₂ moves to another place", "its_move_Å": 4.83, "saddles_on_the_way": 1, "film's_change": {"furthest_move": "O by 4.96 Å", "move_over_0.5_Å": "3 O and 1 Ga", "bonds_broken": "2 Ga–O", "bonds_made": "1 Ga–O and 1 Zn–O"}, "saddle": {"its_unstable_mode_moves_most": "O", "bonds": ["O–O at 1.221 Å"], "its_anions": [{"atom": "O", "its_metals_(and_how_many_O_each_has)": "Zn at 2.43 Å (4 O)", "Bader_charge_e": -0.07, "spin": 0.9}, {"atom": "O", "its_metals_(and_how_many_O_each_has)": "Zn at 2.25 Å (4 O)", "Bader_charge_e": -0.08, "spin": 0.88}], "moving_O's_metals": "Zn at 2.43 Å (4 O)", "atoms_within_3.5_Å_of_the_moving_O_xyz": "O 0.00 0.00 0.00; O 0.90 -0.78 -0.27; O 0.12 2.26 -0.80; Zn -0.42 -2.26 0.81; O 0.60 -1.26 2.24; O -1.27 -2.09 -1.05; O 2.19 1.15 1.00; Ga 0.67 1.18 -2.34; O -2.63 0.74 -0.58; Ga -2.17 -0.63 -1.77; O -1.06 0.50 -2.73; O 2.34 0.38 -1.87; O -2.01 -1.54 1.72; Ga -1.74 2.33 -1.14; Ga 2.11 -0.12 2.32; Ga 1.37 2.87 0.53; Ga -0.98 -0.64 3.03; Ga 3.26 1.13 -0.48", "imaginary_wavenumber_cm⁻¹": 110}, "end": {"it_is": "a triplet O₂ molecule", "bonds": ["O–O at 1.212 Å"], "its_anions": [{"atom": "O", "its_metals_(and_how_many_O_each_has)": "none", "Bader_charge_e": -0.03, "spin": 0.92}, {"atom": "O", "its_metals_(and_how_many_O_each_has)": "Zn at 2.26 Å (4 O)", "Bader_charge_e": -0.12, "spin": 0.83}]}, "end_over_the_start_eV": {"r²SCAN": 0.95, "HSE06": 1.02, "DD-PBE0": 1.04, "HISS": 1.08, "HSE06, relaxed": 1.0}, "barrier_eV": {"r²SCAN": 1.35, "HSE06": 1.46, "DD-PBE0": 1.48, "HISS": 1.56, "HSE06, relaxed": 1.46}, "barrier's_range_across_methods": {"eV": 0.21, "percent_of_their_mean": 15}, "zero-point_change_eV": -0.04, "rates": {"100 °C": {"prefactor_THz": 15.0, "log10_of_the_rate_per_second": {"r²SCAN": -5.0, "HSE06": -6.5, "DD-PBE0": -6.8, "HISS": -7.9, "HSE06, relaxed": -6.5}, "range_in_decades": 2.9}, "250 °C": {"prefactor_THz": 13.0, "log10_of_the_rate_per_second": {"r²SCAN": 0.1, "HSE06": -0.9, "DD-PBE0": -1.2, "HISS": -1.9, "HSE06, relaxed": -0.9}, "range_in_decades": 2.1}, "400 °C": {"prefactor_THz": 12.0, "log10_of_the_rate_per_second": {"r²SCAN": 3.0, "HSE06": 2.2, "DD-PBE0": 2.0, "HISS": 1.4, "HSE06, relaxed": 2.2}, "range_in_decades": 1.6}}}], "notes": ["In r²SCAN, HSE06, DD-PBE0, HISS and relaxed HSE06, another charge's lowest form lies under the top of every hop that was found, so it may sooner change its charge in a film that has free electrons. Doing so in place may take more."]}], "note_on_the_runs": "A run of rough relaxations has up to four, with the time of all and the steps of the longest.", "run_times": ["rough r²SCAN relaxations of a search, in our DFT code, 3 runs (176 atoms): 854 to 1,079 s each on 8 vCPUs (AMD EPYC, AMD EPYC 9755).", "rough r²SCAN bands, with their saddles and descents, in our DFT code, 15 runs (176 atoms): 311 to 3,875 s each on 8 vCPUs (AMD EPYC, AMD EPYC 9755, Intel Xeon).", "r²SCAN saddle search and single point, in our DFT code (176 atoms): 428 s on 16 vCPUs (AMD EPYC).", "single points in HSE06, DD-PBE0, HISS, with the search for lower states, in our DFT code, 2 runs (176 atoms): 135 to 228 s each on one H100.", "HSE06 saddle search and single point, in our DFT code (176 atoms): 74 s on one H100.", "r²SCAN relaxation and single point, in our DFT code (176 atoms): 379 s on 16 vCPUs (AMD EPYC).", "HSE06 relaxation and single point, in our DFT code (176 atoms): 57 s on one H100.", "the whole cell's rough r²SCAN force constants, by finite differences, in our DFT code, 2 runs (176 atoms): 301 to 330 s each on one H100."]}